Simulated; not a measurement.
{"property": "binding of a point defect to a dislocation", "host": "Al", "host_structure": "fcc", "dislocation": "1/2⟨110⟩ 60° dislocation", "burgers_vector": "1/2⟨110⟩, 2.84 Å long", "line": "⟨110⟩", "glide_plane": "{111}", "defect": "Mn in place of Al", "series": ["Substitutes for Al, and its vacancy, at the 1/2⟨110⟩ 60° dislocation in Al, by defect", "Mn in place of Al at the dislocations of Al, by dislocation", "Substitutional Mn at the 1/2⟨110⟩ 60° dislocation in fcc elements, by host"], "definition": "The defect's energy in the perfect crystal less that at its best place found at the core, each over the same cell without it, so that a positive value means attraction. The defect is defined by the atoms added and removed, and may take any shape.", "cell": "A periodic cell of 630 atoms, 8.5 Å long along the line, has two straight dislocations of opposite sign. Each lies 24 Å from the nearest other, and the cell was strained to cancel its mean normal stresses across the line, which leaves shear stresses of up to 0.4 GPa. Like dislocations repeat every 43 Å on a glide plane, which makes a split or spread core narrower than a lone one. One dislocation takes the defect.", "method": "Plane-wave PAW DFT in our DFT code, at 0 K, with no vibrations or spin–orbit coupling. Every run has a cutoff of 330 eV (the middle of its fade, and below the program's default for many elements) and Gaussian smearing of 0.25 eV. PBEsol relaxed the structures, at its own lattice. The values in r²SCAN and RPBE are single points on those, scaled to each one's own volume. Each supercell's energy follows our DFT code's search for lower electronic states, magnetic ones included. The reference is a perfect supercell of 243 atoms with the same length along the line. Forces are under 0.02 eV/Å, with the atoms over 11 Å across the line from the defect held, on a 1×1×2 k-mesh that is shifted by a quarter step. Half-shifted meshes of 2×2×7 and 3×3×7 in the two cells, run from the same moments with no new search, change PBEsol's binding by +0.07 eV, which is added to each method's value. They also decide between places within 0.08 eV.", "search": "At the core the learned potential PET-OMat made 39 relaxations, from unlike sites and from random leaps. DFT relaxed 5 structures: the lowest of those and some sites picked for their strain or bonding. The perfect crystal was searched likewise, with 1 in DFT.", "known_errors": "This kind of calculation narrowly missed its check against measurements. r²SCAN gave 9 of 13 bindings within a factor of 1.5 (median error 18%), while H in Al, N in Fe, O in Ta and Ag in Al were 36 to 70% too weak. Differences between like cases had 13 of 16 signs right, but a median error of 53%, where 50% was allowed. That covers only the hosts Al, Fe, Ni, Cu, Ag, Ta and W. In a test with embedded-atom potentials, this cell bound a vacancy 15% more strongly in Al and 26% more strongly in Cu than a cell over twice as wide. In 5 DFT repeats, a line at least half as long again changed the binding by 0.015 eV (3%) on average. In 11 random cases, a search twice as wide and from another seed changed none by over 0.03 eV (3%). On nine bindings in Al, Cu, Mo and W, eight of them in smaller cells, r²SCAN in VASP differed by 0.012 eV (2%) on average, and by at most 0.035 eV (9%). On 27 in Al, Nb and Ta it differed by 0.029 eV (4%) on average, and most for Fe, whose moments differed too: by 0.12 eV (14%) in Ta, and by 0.23 eV in Nb, where our DFT code found no binding. In 58 tests of r²SCAN, PBEsol and RPBE on small cells, these settings gave forces within 0.5% of those at 600 eV with the default cores.", "doubts": ["Some of these results are doubtful; see the notes after them."], "binding_energy_eV": {"PBEsol": 0.24, "r²SCAN": 0.06, "RPBE": 0.15}, "agreement": "All find attraction. They span 0.18 eV, or 120% of their mean size.", "by_place": {"about": "PBEsol's binding at each unlike place that it relaxed, on the relaxations' mesh, plus the finer meshes' change of the best place's binding. So the other rows can be 0.1 eV off.", "columns": ["x from the core's middle (Å)", "y", "the clean site's volume (% over the crystal's)", "nearest atoms", "binding (eV)"], "rows": [[-2.6, -1.1, -2.3, "11 Al at 2.58–2.77 Å", 0.24], [-5.0, -1.0, -1.5, "11 Al at 2.60–2.77 Å", 0.18], [-1.9, -3.4, -2.6, "12 Al at 2.66–2.81 Å", 0.08], [6.2, -12.6, -0.1, "12 Al at 2.72–2.76 Å", 0.03, "between the dislocations"], [-2.9, 1.4, 8.2, "12 Al at 2.64–2.99 Å", -0.36]]}, "structures_in_PBEsol": {"about": "Of the main states. Atoms are given in Å from the guest, with z along the line, and at the core y normal to {111}. The crystal's nearest neighbours are 2.84 Å apart. A Löwdin charge depends on its basis, and suits only a comparison of the two places.", "clean_core": {"atoms_unlike_the_crystal's_by_common_neighbour_analysis_in_2.84_ang_of_line": {"hcp": 4, "other": 4}}, "at_the_core": {"ang_from_the_core's_middle": 2.9, "side": "the extra half-plane's (compressed)", "clean_site's_Voronoi_volume_percent_over_the_crystal's": -2.3, "nearest_atoms": "11 Al at 2.58–2.77 Å", "ang_off_its_site": 0.13, "host_atoms_that_moved_over_0.3_bonds": 0, "Lowdin_charge_e": 0.43, "moment_added_to_the_cell_muB": 0.6, "guest's_Hirshfeld_moment_muB": 0.73, "atoms": ["Mn 0.00 0.00 0.00", "Al 2.21 0.18 1.33", "Al -2.21 0.29 -1.31", "Al 2.20 0.19 -1.34", "Al -1.60 -2.06 -0.03", "Al -2.21 0.27 1.39", "Al 0.74 -2.17 1.30", "Al 0.04 2.31 -1.26", "Al 0.74 -2.17 -1.43", "Al 0.04 2.32 1.43", "Al -0.02 0.04 -2.75", "Al -0.01 0.01 2.77", "Al -2.70 2.65 0.13", "Al 3.15 -2.25 -0.14", "Al 2.94 2.54 0.15", "Al -1.66 -2.20 2.82", "Al -1.65 -2.19 -2.89"]}, "in_the_perfect_crystal": {"nearest_atoms": "12 Al at 2.74–2.75 Å", "ang_off_its_site": 0.0, "host_atoms_that_moved_over_0.3_bonds": 0, "Lowdin_charge_e": 0.53, "moment_added_to_the_cell_muB": 1.3, "guest's_Hirshfeld_moment_muB": 1.66, "atoms": ["Mn 0.00 0.00 0.00", "Al -1.58 -2.23 0.00", "Al 1.58 2.24 0.00", "Al 2.37 0.00 -1.37", "Al -2.37 0.00 1.38", "Al 0.79 -2.24 -1.38", "Al 0.79 -2.23 1.38", "Al -0.79 2.24 -1.38", "Al -2.37 0.00 -1.37", "Al -0.79 2.24 1.38", "Al 2.37 0.01 1.38", "Al 0.00 0.00 -2.75", "Al 0.00 0.00 2.75", "Al -1.65 -2.33 -2.85", "Al -1.65 -2.33 2.85", "Al 1.65 2.33 -2.85", "Al 3.30 -2.33 0.00", "Al -3.30 2.33 0.00", "Al 1.65 2.33 2.86"]}}, "notes_on_the_results": {"doubts": ["The defect's moment at the core is 2.2 μB in r²SCAN, but its structure was relaxed with 0.6."]}, "run_times": ["PBEsol relaxation of the host alone in the dipole's cell, with a search for lower electronic states, in our DFT code (630 atoms): 513 s on 32 vCPUs (AMD EPYC).", "a search of a defect's sites and shapes, with the learned potential PET-OMat, 2 runs (243 to 630 atoms): 72 to 76 s each on 16 vCPUs (AMD EPYC, Intel Xeon).", "PBEsol relaxation of the defect in the dipole's cell, with a search for lower electronic states, in our DFT code, 5 runs (630 atoms): 52 to 72 s each on one H100.", "PBEsol single point of the host alone in the dipole's cell, on a finer mesh, in our DFT code (630 atoms): 22 s on one H100.", "PBEsol single point of the defect in the dipole's cell, on a finer mesh, in our DFT code, 2 runs (630 atoms): 69 to 121 s each on one H100.", "r²SCAN single point of the defect in the dipole's cell, with a search for lower electronic states, in our DFT code (630 atoms): 47 s on one H100.", "r²SCAN single point of the host alone in the dipole's cell, with a search for lower electronic states, in our DFT code (630 atoms): 591 s on 32 vCPUs (AMD EPYC).", "RPBE single point of the defect in the dipole's cell, with a search for lower electronic states, in our DFT code (630 atoms): 44 s on one H100.", "RPBE single point of the host alone in the dipole's cell, with a search for lower electronic states, in our DFT code (630 atoms): 409 s on 32 vCPUs (AMD EPYC).", "PBEsol relaxation of the host alone in the perfect supercell, with a search for lower electronic states, in our DFT code (243 atoms): 136 s on 8 vCPUs (AMD EPYC).", "PBEsol relaxation of the defect in the perfect supercell, with a search for lower electronic states, in our DFT code (243 atoms): 15 s on one H100.", "PBEsol single point of the host alone in the perfect supercell, on a finer mesh, in our DFT code (243 atoms): 67 s on 32 vCPUs (AMD EPYC).", "PBEsol single point of the defect in the perfect supercell, on a finer mesh, in our DFT code (243 atoms): 20 s on one H100.", "r²SCAN single point of the defect in the perfect supercell, with a search for lower electronic states, in our DFT code (243 atoms): 13 s on one H100.", "r²SCAN single point of the host alone in the perfect supercell, with a search for lower electronic states, in our DFT code (243 atoms): 176 s on 8 vCPUs (AMD EPYC).", "RPBE single point of the defect in the perfect supercell, with a search for lower electronic states, in our DFT code (243 atoms): 12 s on one H100.", "RPBE single point of the host alone in the perfect supercell, with a search for lower electronic states, in our DFT code (243 atoms): 156 s on 8 vCPUs (AMD EPYC)."]}